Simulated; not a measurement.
{"formula": "Fr2RaNb2O7", "space_group": "C2/m", "property": "relaxed structure and formation energy", "method": {"name": "r²SCAN", "program": "dft", "known_error": "On oxides and halides in our tests, it missed measured formation enthalpies by 0.07 eV per atom and volumes by 1% on average."}, "notes": ["The values with spin–orbit coupling rest on a further run, with no atom moved. All the others leave it out.", "The hull is built from a list of measured and predicted phases of these elements, in the same method. Most of those were relaxed by a learned potential and then loosely by DFT, which in a few left the potential's cell as it was.", "A label such as O1 counts that element's sites, in the structure's order.", "Our list of phases has no other structure of this formula, so none was compared.", "Nearly all the compounds of Fr and Ra from which the hull is built are copies of like elements' compounds, so a missing competing phase is likelier than usual.", "The gap in r²SCAN is typically 20 to 30% too narrow, by our tests."], "values": {"formation_energy_eV_per_atom": -2.749, "energy_above_hull_meV_per_atom": 13, "band_gap_eV": 2.77, "gap_is_direct": false, "least_direct_gap_eV": 3.15, "density_g_per_cm3": 7.55, "volume_Å3_per_atom": 17.77, "magnetic_order": "none", "formation_energy_with_spin_orbit_eV_per_atom": -2.751, "band_gap_with_spin_orbit_eV": 2.75, "least_direct_gap_with_spin_orbit_eV": 3.0, "dimensions_of_bonding": 3, "is_polar": false, "nearest_neighbours_Å": {"Nb–O": 1.83, "Ra–O": 2.89, "Fr–O": 2.95}, "neighbours": {"Fr": "9 O at 2.95 to 3.74 Å", "Ra": "12 O at 2.89 to 2.94 Å [RaO₁₂ cuboctahedron]", "Nb": "6 O (3 at 1.83 to 1.92 and 3 at 2.16 to 2.24 Å) [NbO₆ octahedron, uneven bonds, angles 83 to 98°]", "O1": "2 Nb at 2.16 Å (180° apart) and 4 Ra (2 at 2.93 and 2 at 2.94 Å)", "O2": "1 Nb at 1.83 Å and 5 Fr (4 at 2.95 to 3.09 and 1 at 3.74 Å)", "O3": "2 Nb at 1.92 and 2.24 Å (170° apart), 2 Ra at 2.89 and 2.92 Å and 2 Fr at 3.33 and 3.38 Å"}, "shortest_distances_of_other_pairs_Å": {"Ra–Nb": 3.53, "Fr–Nb": 3.78}, "lowest_mixture_of_other_formulas": [{"formula": "Ra5Nb4O15", "space_group": "P-3m1", "share_of_atoms": 0.4, "formation_energy_eV_per_atom": -3.122, "structure_is_by_analogy": true}, {"formula": "FrNbO3", "space_group": "P2_1/c", "share_of_atoms": 0.333, "formation_energy_eV_per_atom": -2.693, "structure_is_by_analogy": true}, {"formula": "Fr3NbO4", "space_group": "Pnma", "share_of_atoms": 0.267, "formation_energy_eV_per_atom": -2.307, "structure_is_by_analogy": true}], "energy_above_that_mixture_meV_per_atom": 13}, "structure": {"cell": {"a": 5.88, "b": 5.856, "c": 12.716, "beta": 103.11}, "sites": [["Fr", "4i", 0.191, 0, 0.377], ["Ra", "2a", 0, 0, 0], ["Nb", "4i", 0.3888, 0, 0.8258], ["O", "2b", 0, 0.5, 0], ["O", "4i", 0.3485, 0, 0.6788], ["O", "8j", 0.178, 0.2454, 0.836]], "relaxed_in": "r²SCAN", "before_relaxation": {"source": "a guess, made by putting other elements into another crystal's structure, with its cell estimated from like compounds, by learned potentials and a fit to DFT's volumes", "space_group": "C2/m", "cell": {"a": 5.878, "b": 5.86, "c": 12.54, "beta": 103.21}, "sites": [["Fr", "4i", 0.1897, 0, 0.3797], ["Ra", "2a", 0, 0, 0], ["Nb", "4i", 0.394, 0, 0.8194], ["O", "2b", 0, 0.5, 0], ["O", "4i", 0.3404, 0, 0.6685], ["O", "8j", 0.1709, 0.2476, 0.8317]]}}, "notes_on_the_results": {"notes": ["DFT reaches this structure both by itself and after a learned potential has taken the relaxation's first steps. No distortion of lower symmetry was looked for, except any that an order of spins or orbitals brings, so the crystal may be unstable against one.", "Through its 12 O, Ra shares faces with 4 Ra and 8 Nb, and corners with 4 Ra. Through its 6 O, Nb shares faces with 4 Ra, and corners with 5 Nb (Nb–O–Nb 170 to 180°). That count leaves out Fr.", "The strongest bonds, judged by their lengths, form a three-dimensional network, which would be layers without the Fr–O bonds of 3.74 Å or more.", "The formation energy is relative to bcc Fr (a calculated form, as the solid has never been made), bcc Ra, bcc Nb and O₂ molecules.", "The relaxed crystal is itself among the listed phases, one built by analogy with a form of Cs₂BaNb₂O₇.", "Francium and radium have no stable isotopes, so this crystal is radioactive.", "No moments survive from a start with parallel spins.", "The band gap is indirect, from the zone-boundary point k = (0, 1, 0) to the zone-boundary point k = (0, 0, 0.5). The least direct gap lies at Γ. Here k is in the reciprocal axes of the conventional cell."]}, "run_times": {"relaxation_and_ground_state": ["The learned potential PET-MAD, first guess at the structure, which DFT may not use (12 atoms): 12 s on 4 vCPUs (AMD EPYC).", "r²SCAN single point, 3 runs (12 atoms): from 14 s (32 k-points) to 77 s (48 k-points, spin-polarised) on 4 vCPUs (Intel Xeon), summing to 2.8 min.", "r²SCAN relaxation, 2 runs (12 atoms): 1.9 min (32 k-points, 7 steps) and 4.4 min (48 k-points, 15 steps) on 4 vCPUs (Intel Xeon).", "r²SCAN relaxation (12 atoms, 192 k-points, 2 steps): 14 s on 16 vCPUs (AMD EPYC).", "r²SCAN single point with band energies (12 atoms, 48 k-points, bands at 106 k-points): 14 s on 16 vCPUs (AMD EPYC).", "r²SCAN single point with band energies (12 atoms, 48 k-points, bands at 26 k-points): 33 s on 4 vCPUs (Intel Xeon).", "r²SCAN+SOC single point with band energies (12 atoms, 32 k-points, bands at 12 k-points): 18 s on 16 vCPUs (AMD EPYC).", "Together these used 51 vCPU-minutes."]}}